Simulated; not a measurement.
{"formula": "FrCuCoS2", "space_group": "I-4m2", "property": "effective masses", "method": {"name": "r²SCAN without spin–orbit coupling or phonons, as the bare bands' conductivity masses, averaged over each edge's carriers at 300 K", "program": "The DFT code and BoltzTraP2 26.3.1", "known_error": "We have no test on magnets, whose masses depend strongly on the functional."}, "notes": ["A carrier's mass is the harmonic mean over directions.", "The distance to the next band is the least at one k-point, among the states within 0.1 eV of the edge.", "The masses are averaged over magnetic domains.", "The moments are held in their order, which a real crystal may have lost at 300 K. Another order, even of nearly the same energy, can halve or double a heavy mass.", "Values are capped at 50 mₑ. A heavier mass is only rough, and the interpolation's noise can make it far too light.", "The remaining notes are on the crystal's structure and ground state.", "Nearly all the compounds of Fr from which the hull is built are copies of like elements' compounds, so a missing competing phase is likelier than usual.", "r²SCAN's large moments can open a gap in a chalcogenide or pnictide of Fe, Co or Ni that is really a metal, as FeSe is, though a real gap may also be over twice as wide.", "r²SCAN can choose the wrong magnetic order, or give one to a crystal that really has none."], "caution": "Some of these results are doubtful; see the notes after them.", "values": {"electron_mass_mₑ": 1.1, "electron_masses_by_direction_mₑ": {"in the ab plane": 1.1, "along c": 1.1}, "electron_density_of_states_mass_mₑ": 1.1, "effective_density_of_conduction_states_at_300_K_per_cm3": 2.8e+19, "distance_to_the_next_conduction_band_of_its_spin_eV": 0.18, "hole_mass_mₑ": 2.1, "hole_masses_by_direction_mₑ": {"in the ab plane": 1.4, "along c": "over 50"}, "hole_density_of_states_mass_mₑ": 3.8, "effective_density_of_valence_states_at_300_K_per_cm3": 1.8e+20, "distance_to_the_next_valence_band_of_its_spin_eV": 0.3}, "structure": {"cell": {"a": 3.991, "c": 14.271}, "sites": [["Fr", "2a", 0, 0, 0], ["Cu", "2c", 0, 0.5, 0.25], ["Co", "2d", 0, 0.5, 0.75], ["S", "4e", 0, 0, 0.3371]], "relaxed_in": "r²SCAN", "starting_structure": "a guess, made by putting other elements into another crystal's structure, with its cell estimated from like compounds, by learned potentials and a fit to DFT's volumes"}, "ground_state": {"method": "r²SCAN", "program": "dft", "energy_above_hull_meV_per_atom": 1, "magnetic_order": "antiferromagnetic"}, "notes_on_the_results": {"notes": ["Holes: 1.38 mₑ in the ab plane and 970 along c, with a harmonic mean of 2.06. Their density-of-states mass, with all bands and valleys, is 3.76 mₑ. At the edge's own wavevector, the next band of its spin lies 0.37 eV lower. Among the states within 0.1 eV of the edge, that vertical distance falls to about 0.30 eV.", "The gap of these bands, 0.72 eV, is well under HSE06's, 2.15, but HSE06 can overstate the gaps of such compounds, so either may be the nearer.", "The magnetic cell is twice as large as the crystal's primitive cell. That folds the bands, so the next band can be the same one, brought from another wavevector."]}, "run_times": {"this_property": ["r²SCAN single point with band energies, 5 runs (10 atoms, 160 k-points, spin-polarised): from 37 s (bands at 50 k-points) to 3.4 min (bands at 320 k-points) on 16 vCPUs (Intel Xeon), summing to 11 min.", "r²SCAN single point with band energies (10 atoms, 160 k-points, bands at 1 k-point, spin-polarised): 51 s on 4 vCPUs (AMD EPYC).", "BoltzTraP2, band interpolation and Boltzmann transport (10 atoms, 12 bands, 544 irreducible k-points): 7 s on 4 vCPUs (Intel Xeon).", "Together these used 3.1 vCPU-hours."]}}